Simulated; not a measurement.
{"series": "Adsorption of compounds of In on bare bixbyite In₂O₃(111)", "what_changes": "the ligands", "about": "These values are gathered from the members' own records, and the series may have further members that aren't given here. A pair of members is compared in the methods that have both. The methods disagree on it if two put it in opposite orders, each by more than any stated margin, and it's otherwise too close to tell if one is within that margin. Signs are counted likewise. A percentage is null where the mean size is within the margin. Agreement between methods doesn't show that they're right.", "quantities": [{"quantity": "adsorption energy, in eV", "methods_and_checks": ["Plane-wave PAW DFT, with one adsorbate in a periodic slab's cell. A learned potential proposed the poses, r²SCAN+rVV10 relaxed the best, and the other functionals took its lowest structure, which they relaxed again on metals and left as it was elsewhere, so another form may be lower in them. Each value is for the lowest structure found in which the adsorbate stays whole, counted from the clean slab and the free adsorbate, and is negative for binding. A member that reacted in every start, or in effect in its lowest structure, is missing. Reactions weren't searched for and no barrier was calculated, so a member with no remark on a lower product may be only metastable too. Members can also differ in their cell, as each one's coverage shows, and unlike surfaces in their slab's thickness and in how fully they're ended."], "members": [{"member": "InCl3", "note": "0.6 per nm²; In bonded to the surface's O at 2.07 Å; counted from the monomer, though its vapour can be largely dimers; its class is unchecked against measurements", "r²SCAN+rVV10": -2.79, "rev-vdW-DF2": -2.31, "RPBE-D3": -2.15, "HSE06-D3": -2.88, "ωB97M-V": -2.84}, {"member": "InCp", "note": "0.6 per nm²; In bonded to the surface's In at 2.81 Å, with 2 In–C bonds much stretched; on a denser k-mesh than usual; this state may have a partly filled band, so its energy may depend more than usual on the coverage; its class is unchecked against measurements; its own record has a doubt", "r²SCAN+rVV10": -1.29, "rev-vdW-DF2": -1.36, "RPBE-D3": -0.98}, {"member": "InMe3", "note": "0.6 per nm²; In bonded to the surface's O at 2.19 Å; the search also met a lower product of a reaction, at -2.16 eV in r²SCAN+rVV10; that product may have a partly filled band, so its energy may depend more than usual on the coverage; its class is unchecked against measurements; its own record has a doubt", "r²SCAN+rVV10": -1.64, "rev-vdW-DF2": -1.22, "RPBE-D3": -1.02, "HSE06-D3": -1.63, "ωB97M-V": -1.61}, {"member": "In(NMe2)3", "note": "0.6 per nm²; In bonded to the surface's O at 2.15 Å; counted from the monomer, though its vapour can be largely dimers; its class is unchecked against measurements", "r²SCAN+rVV10": -4.04, "rev-vdW-DF2": -3.27, "RPBE-D3": -3.0, "HSE06-D3": -4.02, "ωB97M-V": -4.11}, {"member": "In(acac)3", "note": "0.6 per nm²; In bonded to the surface's O at 2.12 Å, with 1 In–O bond much stretched; its class is unchecked against measurements; its own record has a doubt", "r²SCAN+rVV10": -3.31, "rev-vdW-DF2": -2.54, "RPBE-D3": -2.3, "HSE06-D3": -3.33, "ωB97M-V": -3.51}], "agreement": {"margin": 0.05, "all methods": {"on_each_member's_sign": {"agree": 5, "disagree": 0}, "on_each_pair's_order": {"agree": 9, "disagree": 1}}, "rev-vdW-DF2 against r²SCAN+rVV10": {"on_each_member's_sign": {"agree": 5, "disagree": 0}, "on_each_pair's_order": {"agree": 9, "disagree": 1}, "mean_difference": 0.474, "mean_absolute_difference_as_percent_of_the_mean_size": 19.2, "mean_absolute_difference_in_changes_between_members_as_percent_of_their_mean_size": 28.3}, "RPBE-D3 against r²SCAN+rVV10": {"on_each_member's_sign": {"agree": 5, "disagree": 0}, "on_each_pair's_order": {"agree": 9, "disagree": 0, "too_close_to_tell": 1}, "mean_difference": 0.724, "mean_absolute_difference_as_percent_of_the_mean_size": 27.7, "mean_absolute_difference_in_changes_between_members_as_percent_of_their_mean_size": 25.8}, "HSE06-D3 against r²SCAN+rVV10": {"on_each_member's_sign": {"agree": 4, "disagree": 0}, "on_each_pair's_order": {"agree": 6, "disagree": 0}, "mean_difference": -0.02, "mean_absolute_difference_as_percent_of_the_mean_size": 1.2, "mean_absolute_difference_in_changes_between_members_as_percent_of_their_mean_size": 4.7}, "ωB97M-V against r²SCAN+rVV10": {"on_each_member's_sign": {"agree": 4, "disagree": 0}, "on_each_pair's_order": {"agree": 6, "disagree": 0}, "mean_difference": -0.0725, "mean_absolute_difference_as_percent_of_the_mean_size": 3.0, "mean_absolute_difference_in_changes_between_members_as_percent_of_their_mean_size": 9.2}}}]}